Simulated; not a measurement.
{"material": "P4/nmm LaOF(100) on Cmcm TlI(010)", "family": "junctions of semiconductors and insulators", "design": {"substrate": "TlI", "film": "LaOF", "fit": 1}, "method": "One abrupt interface between two stoichiometric slabs in vacuum, at 0 K, with the film strained to the substrate. Indices are on the axes of each space group's standard setting. Each crystal was relaxed beforehand in r²SCAN+rVV10 in VASP. The learned potential PET-MAD ranked its faces and endings, and with D3 chose the arrangement, and but for magnetic metals and some other magnets set the film's thinning and inner displacements and each slab's far face, which DFT holds as they are. r²SCAN+rVV10 in our DFT code (PAW, 480 eV, dipole correction) relaxed up to 6 Å on each side of the interface, and the same atoms of each slab alone, for up to three pairs of endings. The values are those of the pair with the highest work of separation less the cost of its two cuts, which is the potential's less what the bare slabs gain in DFT. Band edges are those of the unstrained bulk crystals in HSE06, plus any spin–orbit shift, lined up by the atoms' potentials in each slab's middle, and followed to the interface along any field there. The spin–orbit shifts of TlI are HSE06's own, on that build. They're how far the whole zone's edges move, against the mean potential, when the coupling is turned on. The spin–orbit shifts of LaOF are from r²SCAN in VASP.", "check_against_measurements": {"summary": "The valence offsets were compared with published measurements on 103 pairs, whatever face was measured, and the conduction offsets on 40, many of them derived from measured gaps. They were 0.91 and 0.93 eV off (root mean square). Half of the valence offsets were within 0.38 eV, but 19 missed by over 1 eV, and the worst by 3.9 eV. Sorted afterwards, those with a face that is said to be made neutral by a partly filled plane, or with a warning of a field, did no better than predicting no change, and those with a gap of over 6 eV were about 1.2 eV off. The work and the dipole are unchecked. About a fifth of the library was added after this comparison: most of its magnets, ordered alloys and semimetals, every crystal of over 24 atoms, and those with Pr, Nd or a noble gas.", "properties": {"valence offset": {"bar": "missed, with a mean error in a change of 0.92 eV, against a bar of 0.35 and 1.76 for predicting no change", "least_change_taken_as_resolved": "0.95 eV"}, "conduction offset": {"bar": "missed, with a mean error in a change of 0.70 eV, against a bar of 0.35 and 1.42 for predicting no change", "least_change_taken_as_resolved": "0.95 eV"}}}, "known_limit": "Our DFT code often warns that a k-mesh, which is shifted off Γ, lacks the crystal's symmetry. For 107 bulk crystals with that warning, the HSE06 gaps were within 0.1 eV of VASP's. Its effect on the slabs is untested.", "warnings": ["Nothing tests how far the two crystals would react in time, or whether this interface could be grown. Other faces, endings or oxygen contents can give very different values."], "caution": "Some of these results are doubtful; see the notes after them.", "substrate": {"formula": "TlI", "space_group": "Cmcm", "lattice_lengths_A": [4.593, 12.852, 5.215], "face": "(010)", "cells_in_the_ending": 1, "outer_planes_before_relaxing": "Tl, I at 0.4 Å", "on_the_relaxed_bare_face": "each element's outermost atom lies at a depth of 0.0 Å for Tl and 0.2 Å for I", "hse06_gap_eV": 2.14, "r2scan_rvv10_gap_without_spin_orbit_coupling_eV": 2.4, "spin_orbit_coupling_included": true, "bare_ionisation_energy_eV": 5.35, "bare_electron_affinity_eV": 3.21}, "film": {"formula": "LaOF", "space_group": "P4/nmm", "lattice_lengths_A": [4.059, 4.059, 5.797], "face": "(100)", "cells_in_the_ending": 1, "outer_planes_before_relaxing": "LaOF, LaOF at 2.0 Å", "on_the_relaxed_bare_face": "each element's outermost atom lies at a depth of 0.0 Å for O, 0.1 Å for F and 0.1 Å for La", "note": "The lattice lengths are the unstrained crystal's, and the bare levels the strained film's.", "hse06_gap_eV": 6.38, "r2scan_rvv10_gap_without_spin_orbit_coupling_eV": 5.02, "spin_orbit_coupling_included": true, "bare_ionisation_energy_eV": 5.85, "bare_electron_affinity_eV": -0.53}, "fit": "4 cells of LaOF(100) on 4 of TlI(010), with [011] along [10-1], in 95.8 Å² and 156 atoms; the film is strained by +4.1% and −2.2% in the plane and −0.5% along its normal", "values": {"valence_offset_eV": -1.91, "conduction_offset_eV": 2.32, "work_of_separation_J_per_m2": 0.49, "shortest_distance_across_A": 2.53, "interface_dipole_eV": -1.41, "alignment": "straddling (type I), with the lower conduction edge in TlI and the higher valence edge in TlI"}, "standard_errors": {}, "definitions": {"valence_offset_eV": "The film's valence edge less the substrate's.", "conduction_offset_eV": "The film's conduction edge less the substrate's.", "work_of_separation_J_per_m2": "The energy to part the interface into two relaxed slabs, with the film still strained.", "shortest_distance_across_A": "The shortest distance between an atom of the substrate and one of the film.", "interface_dipole_eV": "How far joining raises the film's levels against the substrate's, from where a common vacuum level puts them."}, "search": ["the learned potential PET-MAD, with D3's dispersion, relaxed 32 placings, and has a work of separation of 0.49 J/m² for this one", "TlI ends, before relaxing and in one cell of its face, in Tl, I at 0.4 Å", "LaOF ends, before relaxing and in one cell of its face, in LaOF, LaOF at 2.0 Å"], "other_endings": [], "bonding": "shortest distance across 2.53 Å (O–Tl, the film's atom first); contacts within 1.17 times their covalent radii and 0.7 Å of both atoms' shortest: La–I 4.2 per nm² at 3.29–3.42 Å", "structure": {"cell_A": [[4.593, 5.215, 0.0], [-9.185, 10.43, 0.0], [0.0, 0.0, 50.4]], "symbols": "Tl I I Tl Tl I I Tl Tl I I Tl Tl I I Tl Tl I I Tl Tl I I Tl Tl I I Tl Tl I I Tl Tl I I Tl Tl I I Tl Tl I I Tl Tl I I Tl La O F La O F La O F La O F La O F La O F La O F La O F La O F La O F La O F La O F La O F La O F La O F La O F La O F La O F La O F La O F La O F La O F La O F La O F La O F La O F La O F La O F La O F La O F La O F La O F La O F La O F La O F La O F", "substrate_atoms": 48, "positions_from_the_learned_potential_A": [[-2.3, 9.11, 7.46], [-0.01, 6.52, 7.82], [-2.29, 9.13, 10.77], [0.0, 6.52, 11.14], [-0.0, 9.13, 13.88], [-2.3, 6.52, 14.27], [-4.59, 9.13, 17.2], [-2.3, 6.52, 17.6], [-2.56, 8.82, 20.47], [-0.24, 6.3, 20.76], [-2.91, 7.8, 23.88], [-0.34, 5.73, 24.42], [-6.89, 9.11, 7.46], [-4.6, 6.52, 7.82], [-6.88, 9.13, 10.77], [-4.59, 6.52, 11.14], [-4.59, 9.13, 13.88], [-2.3, 11.73, 14.27], [-4.59, 14.34, 17.2], [-2.3, 11.73, 17.6], [-6.71, 9.38, 20.29], [-4.89, 6.26, 20.7], [-6.44, 10.11, 23.69], [-1.08, 10.4, 24.36], [2.29, 3.9, 7.46], [-4.6, 11.73, 7.82], [2.3, 3.92, 10.77], [-4.59, 11.74, 11.14], [-4.59, 14.34, 13.88], [-6.89, 11.73, 14.27], [0.0, 3.91, 17.2], [-6.89, 11.73, 17.6], [2.33, 4.06, 20.19], [-4.36, 12.07, 20.76], [2.91, 4.35, 23.6], [-3.78, 12.68, 23.96], [-2.3, 3.9, 7.46], [-0.01, 1.3, 7.82], [-2.29, 3.92, 10.77], [0.0, 1.31, 11.14], [-0.0, 3.91, 13.88], [2.3, 6.52, 14.27], [0.0, 9.13, 17.2], [2.3, 6.52, 17.6], [-2.5, 3.77, 20.21], [0.14, 1.51, 20.75], [1.57, 8.56, 23.63], [0.51, 1.99, 24.49], [-5.45, 11.03, 42.85], [-5.99, 8.76, 42.94], [-3.28, 9.44, 42.88], [-1.61, 9.73, 41.03], [-6.69, 10.71, 40.96], [-3.86, 11.33, 40.93], [-5.51, 11.01, 38.89], [-6.14, 8.73, 38.93], [-3.27, 9.43, 38.93], [-1.64, 9.72, 36.9], [-6.75, 10.7, 36.9], [-3.87, 11.31, 36.9], [-5.51, 11.02, 34.88], [-6.15, 8.73, 34.88], [-3.29, 9.42, 34.88], [-1.64, 9.72, 32.86], [-6.75, 10.7, 32.86], [-3.87, 11.31, 32.86], [-5.51, 11.01, 30.86], [-6.14, 8.73, 30.84], [-3.27, 9.43, 30.83], [-1.6, 9.75, 28.74], [-6.74, 10.71, 28.81], [-3.9, 11.35, 28.85], [-5.51, 10.97, 26.89], [-5.99, 8.72, 26.92], [-3.32, 9.53, 26.96], [2.58, 4.51, 42.85], [-7.13, 12.67, 42.94], [-4.43, 13.35, 42.88], [-7.35, 8.43, 41.03], [1.34, 4.19, 40.96], [4.17, 4.81, 40.93], [2.53, 4.49, 38.89], [1.89, 2.21, 38.93], [-4.42, 13.34, 38.93], [-7.38, 8.41, 36.9], [1.29, 4.18, 36.9], [4.17, 4.79, 36.9], [2.52, 4.5, 34.88], [1.89, 2.21, 34.88], [-4.44, 13.33, 34.88], [-7.38, 8.41, 32.86], [1.29, 4.18, 32.86], [4.17, 4.79, 32.86], [2.53, 4.49, 30.87], [1.89, 2.21, 30.84], [-4.44, 13.34, 30.86], [-7.36, 8.4, 28.76], [1.32, 4.18, 28.81], [4.16, 4.8, 28.84], [2.59, 4.47, 26.92], [1.94, 2.22, 26.77], [-4.5, 13.33, 26.9], [1.43, 8.42, 42.85], [0.9, 6.15, 42.94], [-0.98, 1.62, 42.88], [0.69, 1.91, 41.03], [0.2, 8.1, 40.96], [-1.57, 3.51, 40.93], [1.38, 8.4, 38.89], [0.74, 6.12, 38.93], [-0.97, 1.6, 38.93], [0.66, 1.89, 36.9], [0.14, 8.1, 36.9], [-1.57, 3.49, 36.9], [1.37, 8.41, 34.88], [0.74, 6.12, 34.88], [-0.99, 1.6, 34.88], [0.66, 1.89, 32.86], [0.14, 8.1, 32.86], [-1.57, 3.49, 32.86], [1.38, 8.41, 30.87], [0.75, 6.12, 30.84], [-0.98, 1.6, 30.84], [0.67, 1.9, 28.77], [0.17, 8.11, 28.8], [-1.56, 3.5, 28.85], [1.45, 8.42, 26.92], [0.85, 6.13, 26.78], [-1.02, 1.61, 26.9], [-4.31, 7.12, 42.85], [-0.25, 10.06, 42.94], [-2.13, 5.53, 42.88], [-0.46, 5.82, 41.03], [-5.54, 6.8, 40.96], [-2.72, 7.42, 40.93], [-4.36, 7.1, 38.89], [-0.4, 10.03, 38.93], [-2.12, 5.51, 38.93], [-0.49, 5.81, 36.9], [-5.6, 6.79, 36.9], [-2.72, 7.4, 36.9], [-4.37, 7.11, 34.88], [-0.41, 10.03, 34.88], [-2.14, 5.51, 34.88], [-0.49, 5.81, 32.86], [-5.6, 6.79, 32.86], [-2.72, 7.4, 32.86], [-4.35, 7.1, 30.88], [-0.39, 10.02, 30.85], [-2.12, 5.51, 30.83], [-0.46, 5.82, 28.75], [-5.55, 6.77, 28.85], [-2.7, 7.43, 28.85], [-4.27, 7.19, 26.94], [-0.28, 10.08, 26.76], [-2.13, 5.51, 26.92]], "relaxed_positions_A": [[-2.3, 9.11, 7.46], [-0.01, 6.52, 7.82], [-2.29, 9.13, 10.77], [0.0, 6.52, 11.14], [0.0, 9.13, 13.88], [-2.3, 6.52, 14.27], [-4.59, 9.13, 17.2], [-2.3, 6.52, 17.6], [-2.53, 8.86, 20.53], [-0.21, 6.35, 20.68], [-2.92, 7.8, 23.9], [-0.34, 5.71, 24.45], [-6.89, 9.11, 7.46], [-4.6, 6.52, 7.82], [-6.88, 9.13, 10.77], [-4.59, 6.52, 11.14], [-4.59, 9.13, 13.88], [-2.3, 11.73, 14.27], [-4.59, 14.34, 17.2], [-2.3, 11.73, 17.6], [-6.71, 9.38, 20.33], [-4.85, 6.31, 20.67], [-6.4, 10.13, 23.71], [-1.05, 10.37, 24.35], [2.29, 3.9, 7.46], [-4.6, 11.73, 7.82], [2.3, 3.92, 10.77], [-4.59, 11.74, 11.14], [-4.59, 14.34, 13.88], [-6.89, 11.73, 14.27], [0.0, 3.91, 17.2], [-6.89, 11.73, 17.6], [2.34, 4.05, 20.24], [-4.38, 12.04, 20.7], [2.92, 4.39, 23.61], [-3.78, 12.71, 23.91], [-2.3, 3.9, 7.46], [-0.01, 1.3, 7.82], [-2.29, 3.92, 10.77], [0.0, 1.31, 11.14], [0.0, 3.91, 13.88], [2.3, 6.52, 14.27], [0.0, 9.13, 17.2], [2.3, 6.52, 17.6], [-2.5, 3.8, 20.28], [0.12, 1.47, 20.68], [1.58, 8.52, 23.63], [0.53, 2.0, 24.51], [-5.46, 11.02, 42.84], [-6.0, 8.75, 42.93], [-3.29, 9.43, 42.87], [-1.62, 9.72, 41.03], [-6.7, 10.7, 40.95], [-3.87, 11.32, 40.93], [-5.52, 11.0, 38.88], [-6.16, 8.72, 38.92], [-3.28, 9.42, 38.92], [-1.65, 9.71, 36.89], [-6.76, 10.69, 36.9], [-3.88, 11.3, 36.9], [-5.53, 11.01, 34.88], [-6.16, 8.72, 34.88], [-3.3, 9.41, 34.88], [-1.65, 9.71, 32.86], [-6.76, 10.69, 32.86], [-3.88, 11.3, 32.86], [-5.51, 11.0, 30.85], [-6.14, 8.72, 30.83], [-3.27, 9.42, 30.83], [-1.61, 9.73, 28.75], [-6.75, 10.7, 28.8], [-3.91, 11.34, 28.86], [-5.5, 10.96, 26.9], [-5.99, 8.71, 26.93], [-3.34, 9.53, 26.97], [2.57, 4.5, 42.84], [-7.15, 12.66, 42.93], [-4.44, 13.34, 42.87], [-7.36, 8.42, 41.03], [1.33, 4.18, 40.95], [4.16, 4.8, 40.93], [2.52, 4.48, 38.88], [1.88, 2.2, 38.92], [-4.43, 13.33, 38.92], [-7.39, 8.4, 36.89], [1.28, 4.17, 36.9], [4.16, 4.78, 36.9], [2.51, 4.49, 34.88], [1.87, 2.2, 34.88], [-4.45, 13.32, 34.88], [-7.39, 8.4, 32.86], [1.28, 4.17, 32.86], [4.16, 4.78, 32.86], [2.53, 4.48, 30.87], [1.89, 2.2, 30.83], [-4.44, 13.33, 30.86], [-7.37, 8.39, 28.76], [1.31, 4.17, 28.81], [4.16, 4.79, 28.84], [2.6, 4.47, 26.93], [1.93, 2.21, 26.75], [-4.51, 13.32, 26.89], [1.42, 8.41, 42.84], [0.89, 6.14, 42.93], [-1.0, 1.6, 42.87], [0.68, 1.9, 41.03], [0.19, 8.09, 40.95], [-1.58, 3.5, 40.93], [1.37, 8.39, 38.88], [0.73, 6.11, 38.92], [-0.99, 1.59, 38.92], [0.64, 1.88, 36.89], [0.13, 8.08, 36.9], [-1.58, 3.48, 36.9], [1.36, 8.4, 34.88], [0.73, 6.11, 34.88], [-1.0, 1.59, 34.88], [0.64, 1.88, 32.86], [0.13, 8.08, 32.86], [-1.58, 3.48, 32.86], [1.38, 8.4, 30.86], [0.75, 6.11, 30.83], [-0.98, 1.59, 30.83], [0.66, 1.89, 28.76], [0.16, 8.1, 28.8], [-1.57, 3.49, 28.85], [1.45, 8.41, 26.92], [0.85, 6.12, 26.77], [-1.03, 1.6, 26.91], [-4.32, 7.11, 42.84], [-0.26, 10.05, 42.93], [-2.14, 5.52, 42.87], [-0.47, 5.81, 41.03], [-5.56, 6.79, 40.95], [-2.73, 7.41, 40.93], [-4.37, 7.09, 38.88], [-0.42, 10.02, 38.92], [-2.13, 5.5, 38.92], [-0.5, 5.8, 36.89], [-5.61, 6.78, 36.9], [-2.73, 7.39, 36.9], [-4.38, 7.1, 34.88], [-0.42, 10.02, 34.88], [-2.15, 5.5, 34.88], [-0.5, 5.8, 32.86], [-5.61, 6.78, 32.86], [-2.73, 7.39, 32.86], [-4.36, 7.09, 30.87], [-0.39, 10.02, 30.84], [-2.12, 5.5, 30.83], [-0.47, 5.8, 28.75], [-5.56, 6.76, 28.84], [-2.71, 7.42, 28.84], [-4.27, 7.18, 26.95], [-0.28, 10.07, 26.74], [-2.13, 5.49, 26.92]], "largest_force_eV_per_A": 0.011}, "notes_on_the_results": {"warnings": ["The joined cell has rearranged, moving an atom of Tl in TlI by 1.8 Å, and another search could end elsewhere.", "The comparison with measurements had no search of the whole zone, and took every spin–orbit shift from r²SCAN, so it doesn't test how the edges of TlI are found here."]}, "run_times": ["structure search with the learned potential PET-MAD and D3 (156 atoms): 228 s on 16 vCPUs (AMD EPYC).", "r²SCAN+rVV10 potentials and edges of a bulk crystal in our DFT code, 2 runs (4 to 6 atoms): 4 to 6 s each on 16 vCPUs (AMD EPYC).", "HSE06 band edges of a bulk crystal in our DFT code, 2 runs (4 to 6 atoms): 8 to 13 s each on 16 vCPUs (AMD EPYC).", "r²SCAN+rVV10 relaxation of a slab in our DFT code, 3 runs (48 to 156 atoms): 50 to 651 s each on 16 vCPUs (Intel Xeon).", "r²SCAN+rVV10 single point of a slab in our DFT code, 3 runs (48 to 156 atoms): 37 to 319 s each on 16 vCPUs (AMD EPYC, Intel Xeon).", "HSE06 band edges of TlI, at listed points and over the zone, in our DFT code (4 atoms): 14 s on 16 vCPUs (Intel Xeon).", "HSE06 band edges of TlI over the zone, without and with spin–orbit coupling, each started from r²SCAN, in our DFT code (4 atoms): 87 s on 16 vCPUs (Intel Xeon).", "HSE06 band edges of LaOF, at listed points and over the zone, in our DFT code (6 atoms): 26 s on 16 vCPUs (AMD EPYC)."]}